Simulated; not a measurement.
{"series": "Pd in conducting nitrides, between the sites", "what_changes": "the host", "about": "These values are gathered from the members' own records, and the series may have further members that aren't given here. A pair of members is compared in the methods that have both. The methods disagree on it if two put it in opposite orders, each by more than any stated margin, and it's otherwise too close to tell if one is within that margin. Signs are counted likewise. A percentage is null where the mean size is within the margin. Agreement between methods doesn't show that they're right.", "quantities": [{"quantity": "the solution energy from the guest's element, in eV", "methods_and_checks": ["Calculated in the DFT code at 0 K, at r²SCAN's structures, which began from a learned potential's search. The other methods are single points. These solution energies haven't been checked against measurements."], "members": [{"member": "TiN", "r²SCAN": 10.18, "PBEsol": 10.26, "RPBE": 9.58, "optB86b-vdW": 10.1}, {"member": "Ti₂AlN", "r²SCAN": 0.73, "PBEsol": 0.77, "RPBE": 0.73, "optB86b-vdW": 0.75}, {"member": "Ti₂N", "r²SCAN": 3.76, "PBEsol": 3.72, "RPBE": 3.68, "optB86b-vdW": 3.55}, {"member": "ordered TiAlN₂", "r²SCAN": 9.15, "PBEsol": 8.89, "RPBE": 8.4, "optB86b-vdW": 8.8}, {"member": "ordered Ti₂CN", "note": "In its lowest form the guest has taken a host atom's site, and pushed that atom out.", "r²SCAN": 8.24, "PBEsol": 7.66, "RPBE": 7.55, "optB86b-vdW": 7.78}, {"member": "V₂N", "r²SCAN": 5.08, "PBEsol": 5.19, "RPBE": 4.92, "optB86b-vdW": 4.97}, {"member": "hexagonal VN", "note": "In its lowest form the guest has taken a host atom's site, and pushed that atom out.", "r²SCAN": 13.3, "PBEsol": 13.2, "RPBE": 12.49, "optB86b-vdW": 12.94}, {"member": "ZrN", "note": "In its lowest form the guest has taken a host atom's site, and pushed that atom out.", "r²SCAN": 8.16, "PBEsol": 8.37, "RPBE": 7.87, "optB86b-vdW": 8.22}, {"member": "Nb₂N", "note": "A structure with a host atom further away lies about 0.6 eV lower, and isn't counted. Its own record lists a doubt.", "r²SCAN": 5.32, "PBEsol": 5.46, "RPBE": 5.36, "optB86b-vdW": 5.23}, {"member": "Nb₄N₃", "r²SCAN": 4.05, "PBEsol": 3.9, "RPBE": 3.92, "optB86b-vdW": 3.8}, {"member": "hexagonal NbN", "r²SCAN": 11.18, "PBEsol": 11.09, "RPBE": 10.69, "optB86b-vdW": 11.0}, {"member": "orthorhombic MoN", "note": "In its lowest form the guest has taken a host atom's site, and pushed that atom out. Its own record lists a doubt.", "r²SCAN": 8.09, "PBEsol": 7.66, "RPBE": 7.29, "optB86b-vdW": 7.59}, {"member": "tetragonal Mo₂N", "note": "Its own record lists a doubt.", "r²SCAN": 4.13, "PBEsol": 4.21, "RPBE": 3.93, "optB86b-vdW": 4.02}, {"member": "HfN", "note": "In its lowest form the guest has taken a host atom's site, and pushed that atom out.", "r²SCAN": 8.63, "PBEsol": 8.87, "RPBE": 8.17, "optB86b-vdW": 8.65}, {"member": "Ta₅N₆", "note": "Its own record lists a doubt.", "r²SCAN": 4.05, "PBEsol": 3.99, "RPBE": 4.19, "optB86b-vdW": 3.96}, {"member": "ordered Ta₄N₃", "note": "Its own record lists a doubt.", "r²SCAN": 4.83, "PBEsol": 4.52, "RPBE": 4.56, "optB86b-vdW": 4.45}, {"member": "ordered TiTaN₂", "r²SCAN": 8.55, "PBEsol": 9.05, "RPBE": 8.38, "optB86b-vdW": 8.81}, {"member": "ε-TaN", "note": "In its lowest form the guest has taken a host atom's site, and pushed that atom out. Its own record lists a doubt.", "r²SCAN": 7.85, "PBEsol": 7.57, "RPBE": 7.35, "optB86b-vdW": 7.48}, {"member": "θ-TaN", "note": "In its lowest form the guest has taken a host atom's site, and pushed that atom out.", "r²SCAN": 12.15, "PBEsol": 11.98, "RPBE": 11.34, "optB86b-vdW": 11.77}, {"member": "NbO-type WN", "note": "In its lowest form the guest has taken a host atom's site, and pushed that atom out.", "r²SCAN": 3.97, "PBEsol": 3.45, "RPBE": 3.85, "optB86b-vdW": 3.57}, {"member": "tetragonal W₂N", "note": "Its own record lists a doubt.", "r²SCAN": 5.63, "PBEsol": 5.24, "RPBE": 5.06, "optB86b-vdW": 5.14}], "agreement": {"margin": 0.05, "all methods": {"on_each_member's_sign": {"agree": 21, "disagree": 0}, "on_each_pair's_order": {"agree": 198, "disagree": 7, "too_close_to_tell": 5}}, "PBEsol against r²SCAN": {"on_each_member's_sign": {"agree": 21, "disagree": 0}, "on_each_pair's_order": {"agree": 201, "disagree": 5, "too_close_to_tell": 4}, "mean_difference": -0.0943, "mean_absolute_difference_as_percent_of_the_mean_size": 3.3, "mean_absolute_difference_in_changes_between_members_as_percent_of_their_mean_size": 8.5}, "RPBE against r²SCAN": {"on_each_member's_sign": {"agree": 21, "disagree": 0}, "on_each_pair's_order": {"agree": 202, "disagree": 5, "too_close_to_tell": 3}, "mean_difference": -0.368, "mean_absolute_difference_as_percent_of_the_mean_size": 5.5, "mean_absolute_difference_in_changes_between_members_as_percent_of_their_mean_size": 9.7}, "optB86b-vdW against r²SCAN": {"on_each_member's_sign": {"agree": 21, "disagree": 0}, "on_each_pair's_order": {"agree": 204, "disagree": 3, "too_close_to_tell": 3}, "mean_difference": -0.212, "mean_absolute_difference_as_percent_of_the_mean_size": 3.5, "mean_absolute_difference_in_changes_between_members_as_percent_of_their_mean_size": 6.5}}}, {"quantity": "the migration barrier as an interstitial, along the easiest direction, in eV"}]}